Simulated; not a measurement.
{"material": "I4/mmm Ba₄As₂O(001) on Ama2 Sr₂GeSe₄(010)", "family": "junctions of semiconductors and insulators", "design": {"substrate": "Sr2GeSe4", "film": "Ba4As2O", "fit": 1}, "method": "One abrupt interface between two stoichiometric slabs in vacuum, at 0 K, with the film strained to the substrate. Indices are on the axes of each space group's standard setting. Each crystal was relaxed beforehand in r²SCAN+rVV10 in VASP. The learned potential PET-MAD ranked its faces and endings, and with D3 chose the arrangement, and but for magnetic metals and some other magnets set the film's thinning and inner displacements and each slab's far face, which DFT holds as they are. r²SCAN+rVV10 in our DFT code (PAW, 480 eV, dipole correction) relaxed up to 6 Å on each side of the interface, and the same atoms of each slab alone, for up to three pairs of endings. The values are those of the pair with the highest work of separation less the cost of its two cuts, which is the potential's less what the bare slabs gain in DFT. Band edges are those of the unstrained bulk crystals in HSE06, plus any spin–orbit shift from r²SCAN in VASP, lined up by the atoms' potentials in each slab's middle, and followed to the interface along any field there.", "check_against_measurements": {"summary": "The valence offsets were compared with published measurements on 103 pairs, whatever face was measured, and the conduction offsets on 40, many of them derived from measured gaps. They were 0.91 and 0.93 eV off (root mean square). Half of the valence offsets were within 0.38 eV, but 19 missed by over 1 eV, and the worst by 3.9 eV. Sorted afterwards, those with a face that is said to be made neutral by a partly filled plane, or with a warning of a field, did no better than predicting no change, and those with a gap of over 6 eV were about 1.2 eV off. The work and the dipole are unchecked. About a fifth of the library was added after this comparison: most of its magnets, ordered alloys and semimetals, every crystal of over 24 atoms, and those with Pr, Nd or a noble gas.", "properties": {"valence offset": {"bar": "missed, with a mean error in a change of 0.92 eV, against a bar of 0.35 and 1.76 for predicting no change", "least_change_taken_as_resolved": "0.95 eV"}, "conduction offset": {"bar": "missed, with a mean error in a change of 0.70 eV, against a bar of 0.35 and 1.42 for predicting no change", "least_change_taken_as_resolved": "0.95 eV"}}}, "known_limit": "Our DFT code often warns that a k-mesh, which is shifted off Γ, lacks the crystal's symmetry. For 107 bulk crystals with that warning, the HSE06 gaps were within 0.1 eV of VASP's. Its effect on the slabs is untested.", "warnings": ["Nothing tests how far the two crystals would react in time, or whether this interface could be grown. Other faces, endings or oxygen contents can give very different values."], "caution": "Some of these results are doubtful; see the notes after them.", "substrate": {"formula": "Sr2GeSe4", "space_group": "Ama2", "lattice_lengths_A": [10.294, 10.559, 7.439], "face": "(010)", "cells_in_the_ending": 1, "outer_planes_before_relaxing": "Sr, Se₂ at 0.8 Å, SrSe₂ at 2.2 Å, Ge at 2.4 Å (the cut goes through a plane of Sr₂, and leaves it partly filled, with Sr)", "on_the_relaxed_bare_face": "each element's outermost atom lies at a depth of 0.0 Å for Sr, 0.1 Å for Se and 1.7 Å for Ge", "hse06_gap_eV": 2.63, "r2scan_rvv10_gap_without_spin_orbit_coupling_eV": 2.13, "spin_orbit_coupling_included": true, "bare_ionisation_energy_eV": 4.97, "bare_electron_affinity_eV": 2.34}, "film": {"formula": "Ba4As2O", "space_group": "I4/mmm", "lattice_lengths_A": [5.136, 5.136, 17.242], "face": "(001)", "cells_in_the_ending": 1, "outer_planes_before_relaxing": "Ba, As at 0.7 Å", "on_the_relaxed_bare_face": "each element's outermost atom lies at a depth of 0.0 Å for Ba, 0.7 Å for As and 2.5 Å for O", "note": "The lattice lengths are the unstrained crystal's, and the bare levels the strained film's.", "hse06_gap_eV": 1.13, "r2scan_rvv10_gap_without_spin_orbit_coupling_eV": 0.94, "spin_orbit_coupling_included": true, "bare_ionisation_energy_eV": 3.2, "bare_electron_affinity_eV": 2.07}, "fit": "6 cells of Ba₄As₂O(001) on 2 of Sr₂GeSe₄(010), with [010] along [100], in 153.2 Å² and 238 atoms; the film is strained by +0.2% and −3.4% in the plane and +1.1% along its normal", "values": {"valence_offset_eV": 2.0, "conduction_offset_eV": 0.5, "work_of_separation_J_per_m2": 0.53, "shortest_distance_across_A": 3.03, "interface_dipole_eV": 0.23, "alignment": "staggered (type II), with the lower conduction edge in Sr₂GeSe₄ and the higher valence edge in Ba₄As₂O"}, "standard_errors": {}, "definitions": {"valence_offset_eV": "The film's valence edge less the substrate's.", "conduction_offset_eV": "The film's conduction edge less the substrate's.", "work_of_separation_J_per_m2": "The energy to part the interface into two relaxed slabs, with the film still strained.", "shortest_distance_across_A": "The shortest distance between an atom of the substrate and one of the film.", "interface_dipole_eV": "How far joining raises the film's levels against the substrate's, from where a common vacuum level puts them."}, "search": ["the learned potential PET-MAD, with D3's dispersion, relaxed 32 placings, and has a work of separation of 0.57 J/m² for this one", "Sr₂GeSe₄ ends, before relaxing and in one cell of its face, in Sr, Se₂ at 0.8 Å, SrSe₂ at 2.2 Å, Ge at 2.4 Å (the cut goes through a plane of Sr₂, and leaves it partly filled, with Sr)", "Ba₄As₂O ends, before relaxing and in one cell of its face, in Ba, As at 0.7 Å"], "other_endings": [], "bonding": "shortest distance across 3.03 Å (As–Sr, the film's atom first); contacts within 1.17 times their covalent radii and 0.7 Å of both atoms' shortest: As–Sr 1.3 per nm² at 3.03 Å, Ba–Se 5.2 per nm² at 3.13–3.80 Å, Ba–Sr 0.7 per nm² at 4.35 Å", "structure": {"cell_A": [[0.0, 10.294, 0.0], [-14.878, 0.0, 0.0], [0.0, 0.0, 60.48]], "symbols": "Sr Se Se Sr Se Se Ge Ge Se Se Sr Se Se Sr Sr Se Se Sr Se Se Ge Ge Se Se Sr Se Se Sr Sr Se Se Sr Se Se Ge Ge Se Se Sr Se Se Sr Sr Se Se Sr Se Se Ge Ge Se Se Sr Se Se Sr Sr Se Se Sr Se Se Ge Ge Se Se Sr Se Se Sr Sr Se Se Sr Se Se Ge Ge Se Se Sr Se Se Sr Sr Se Se Sr Se Se Ge Ge Se Se Sr Se Se Sr Sr Se Se Sr Se Se Ge Ge Se Se Sr Se Se Sr Ba As Ba Ba O As Ba Ba As Ba Ba O As Ba Ba As Ba Ba O As Ba Ba As Ba Ba O As Ba Ba As Ba Ba O As Ba Ba As Ba Ba O As Ba Ba As Ba Ba O As Ba Ba As Ba Ba O As Ba Ba As Ba Ba O As Ba Ba As Ba Ba O As Ba Ba As Ba Ba O As Ba Ba As Ba Ba O As Ba Ba As Ba Ba O As Ba Ba As Ba Ba O As Ba Ba As Ba Ba O As Ba Ba As Ba Ba O As Ba Ba As Ba Ba O As Ba Ba As Ba Ba O As Ba", "substrate_atoms": 112, "positions_from_the_learned_potential_A": [[-7.15, 0.1, 7.13], [-1.46, 2.56, 7.25], [-6.25, 7.54, 7.21], [-3.54, 7.48, 8.65], [-4.73, 0.74, 8.79], [-4.51, 4.49, 8.75], [-3.17, 2.56, 8.84], [-7.25, 7.57, 9.36], [-1.24, 9.45, 9.47], [-1.17, 5.71, 9.62], [-6.98, 3.07, 9.78], [-2.2, 2.41, 11.01], [-5.52, 7.65, 11.01], [-3.79, 10.26, 11.78], [-3.55, 5.06, 11.82], [-5.46, 2.57, 12.52], [-2.32, 7.72, 12.58], [-7.03, 7.72, 13.8], [-1.06, 0.63, 14.08], [-1.06, 4.52, 14.08], [-7.16, 2.57, 14.16], [-3.44, 7.72, 14.68], [-4.78, 9.67, 14.76], [-4.78, 5.77, 14.76], [-3.31, 2.57, 15.04], [-6.04, 2.57, 16.26], [-1.74, 7.72, 16.32], [-7.44, 0.0, 17.06], [-7.44, 5.15, 17.06], [-1.74, 2.57, 17.8], [-6.04, 7.72, 17.86], [-3.31, 7.72, 19.08], [-4.78, 0.63, 19.36], [-4.78, 4.52, 19.36], [-3.44, 2.57, 19.44], [-7.16, 7.72, 19.96], [-1.06, 9.67, 20.04], [-1.06, 5.77, 20.04], [-7.03, 2.57, 20.32], [-2.32, 2.57, 21.54], [-5.46, 7.72, 21.6], [-3.52, 10.19, 22.27], [-3.82, 5.1, 22.3], [-5.48, 2.46, 23.1], [-2.21, 7.53, 23.09], [-6.95, 8.01, 24.27], [-1.14, 0.51, 24.74], [-1.16, 4.27, 24.94], [-7.24, 2.39, 24.7], [-3.23, 7.57, 25.22], [-4.53, 9.56, 25.41], [-4.81, 5.8, 25.34], [-3.51, 2.35, 25.48], [-6.22, 2.28, 26.88], [-1.41, 7.51, 26.7], [-7.29, 5.21, 27.4], [-14.59, 0.1, 7.13], [-8.9, 2.56, 7.25], [-13.69, 7.54, 7.21], [-10.97, 7.48, 8.65], [-12.17, 0.74, 8.79], [-11.95, 4.49, 8.75], [-10.61, 2.56, 8.84], [-14.69, 7.57, 9.36], [-8.68, 9.45, 9.47], [-8.61, 5.71, 9.62], [-14.42, 3.07, 9.78], [-9.64, 2.41, 11.01], [-12.96, 7.65, 11.01], [-11.23, 10.26, 11.78], [-10.99, 5.06, 11.82], [-12.9, 2.57, 12.52], [-9.76, 7.72, 12.58], [-14.47, 7.72, 13.8], [-8.5, 0.63, 14.08], [-8.5, 4.52, 14.08], [-14.6, 2.57, 14.16], [-10.88, 7.72, 14.68], [-12.22, 9.67, 14.76], [-12.22, 5.77, 14.76], [-10.75, 2.57, 15.04], [-13.48, 2.57, 16.26], [-9.18, 7.72, 16.32], [-14.88, 0.0, 17.06], [-14.88, 5.15, 17.06], [-9.18, 2.57, 17.8], [-13.48, 7.72, 17.86], [-10.75, 7.72, 19.08], [-12.22, 0.63, 19.36], [-12.22, 4.52, 19.36], [-10.88, 2.57, 19.44], [-14.6, 7.72, 19.96], [-8.5, 9.67, 20.04], [-8.5, 5.77, 20.04], [-14.47, 2.57, 20.32], [-9.76, 2.57, 21.54], [-12.9, 7.72, 21.6], [-10.99, 10.2, 22.22], [-11.23, 5.12, 22.28], [-13.03, 2.47, 23.09], [-9.63, 7.58, 23.05], [-14.38, 8.16, 24.32], [-8.55, 0.5, 24.45], [-8.57, 4.32, 24.73], [-14.65, 2.39, 24.86], [-10.57, 7.73, 25.2], [-11.93, 9.62, 25.51], [-12.02, 5.85, 25.32], [-10.91, 2.35, 25.22], [-13.46, 2.36, 26.96], [-8.82, 7.76, 26.84], [-14.26, 5.28, 27.28], [-1.04, 2.83, 53.35], [-13.45, 5.4, 52.6], [-1.05, 5.4, 50.37], [-13.44, 2.83, 50.27], [-1.04, 2.83, 50.79], [-13.44, 5.4, 47.79], [-1.04, 2.82, 47.11], [-13.44, 5.4, 44.51], [-1.04, 2.82, 43.83], [-13.44, 2.82, 41.45], [-1.04, 5.4, 41.45], [-13.44, 5.4, 41.45], [-1.04, 2.82, 39.07], [-13.44, 5.4, 38.39], [-1.04, 2.82, 35.79], [-13.44, 5.4, 35.11], [-1.05, 5.43, 32.38], [-13.43, 2.82, 32.72], [-0.99, 2.77, 32.21], [-13.43, 5.51, 30.21], [-1.03, 2.53, 29.63], [-10.96, 2.83, 53.35], [-8.49, 5.4, 52.6], [-10.97, 5.4, 50.37], [-8.48, 2.83, 50.27], [-10.96, 2.83, 50.79], [-8.48, 5.4, 47.79], [-10.96, 2.82, 47.11], [-8.48, 5.4, 44.51], [-10.96, 2.82, 43.83], [-8.48, 2.82, 41.45], [-10.96, 5.4, 41.45], [-8.48, 5.4, 41.45], [-10.96, 2.82, 39.07], [-8.48, 5.4, 38.39], [-10.96, 2.82, 35.79], [-8.48, 5.4, 35.11], [-10.9, 5.43, 32.49], [-8.49, 2.78, 32.74], [-10.98, 2.82, 32.16], [-8.45, 5.2, 30.24], [-10.98, 2.73, 29.62], [-6.0, 2.83, 53.35], [-3.53, 5.4, 52.6], [-6.01, 5.4, 50.37], [-3.52, 2.83, 50.27], [-6.0, 2.83, 50.79], [-3.52, 5.4, 47.79], [-6.0, 2.82, 47.11], [-3.52, 5.4, 44.51], [-6.0, 2.82, 43.83], [-3.52, 2.82, 41.45], [-6.0, 5.4, 41.45], [-3.52, 5.4, 41.45], [-6.0, 2.82, 39.07], [-3.52, 5.4, 38.39], [-6.0, 2.82, 35.79], [-3.52, 5.4, 35.11], [-6.06, 5.45, 32.71], [-3.46, 2.94, 32.84], [-5.97, 2.83, 32.74], [-3.56, 5.26, 30.33], [-5.8, 2.88, 29.96], [-1.04, 7.98, 53.35], [-13.45, 0.25, 52.6], [-1.05, 0.26, 50.37], [-13.44, 7.97, 50.27], [-1.04, 7.98, 50.79], [-13.44, 0.25, 47.79], [-1.04, 7.97, 47.11], [-13.44, 0.25, 44.51], [-1.04, 7.97, 43.83], [-13.44, 7.97, 41.45], [-1.04, 0.25, 41.45], [-13.44, 0.25, 41.45], [-1.04, 7.97, 39.07], [-13.44, 0.25, 38.39], [-1.04, 7.97, 35.79], [-13.44, 0.25, 35.11], [-1.12, 0.23, 32.81], [-13.42, 7.95, 32.65], [-1.08, 8.03, 32.36], [-13.45, 0.23, 30.49], [-1.04, 8.41, 29.66], [-10.96, 7.98, 53.35], [-8.49, 0.25, 52.6], [-10.97, 0.26, 50.37], [-8.48, 7.97, 50.27], [-10.96, 7.98, 50.79], [-8.48, 0.25, 47.79], [-10.96, 7.97, 47.11], [-8.48, 0.25, 44.51], [-10.96, 7.97, 43.83], [-8.48, 7.97, 41.45], [-10.96, 0.25, 41.45], [-8.48, 0.25, 41.45], [-10.96, 7.97, 39.07], [-8.48, 0.25, 38.39], [-10.96, 7.97, 35.79], [-8.48, 0.25, 35.11], [-10.91, 0.2, 32.62], [-8.35, 7.96, 32.19], [-10.91, 7.98, 32.12], [-8.41, 0.35, 30.37], [-11.06, 8.11, 29.38], [-6.0, 7.98, 53.35], [-3.53, 0.25, 52.6], [-6.01, 0.26, 50.37], [-3.52, 7.97, 50.27], [-6.0, 7.98, 50.79], [-3.52, 0.25, 47.79], [-6.0, 7.97, 47.11], [-3.52, 0.25, 44.51], [-6.0, 7.97, 43.83], [-3.52, 7.97, 41.45], [-6.0, 0.25, 41.45], [-3.52, 0.25, 41.45], [-6.0, 7.97, 39.07], [-3.52, 0.25, 38.39], [-6.0, 7.97, 35.79], [-3.52, 0.25, 35.11], [-5.96, 0.21, 32.81], [-3.65, 7.87, 32.3], [-6.01, 7.97, 33.21], [-3.57, 0.35, 30.31], [-6.07, 9.44, 28.42]], "relaxed_positions_A": [[-7.15, 0.1, 7.13], [-1.46, 2.56, 7.25], [-6.25, 7.54, 7.21], [-3.54, 7.48, 8.65], [-4.73, 0.74, 8.79], [-4.51, 4.49, 8.75], [-3.17, 2.56, 8.84], [-7.25, 7.57, 9.36], [-1.24, 9.45, 9.47], [-1.17, 5.71, 9.62], [-6.98, 3.07, 9.78], [-2.2, 2.41, 11.01], [-5.52, 7.65, 11.01], [-3.79, 10.26, 11.78], [-3.55, 5.06, 11.82], [-5.46, 2.57, 12.52], [-2.32, 7.72, 12.58], [-7.03, 7.72, 13.8], [-1.06, 0.63, 14.08], [-1.06, 4.52, 14.08], [-7.16, 2.57, 14.16], [-3.44, 7.72, 14.68], [-4.78, 9.67, 14.76], [-4.78, 5.77, 14.76], [-3.31, 2.57, 15.04], [-6.04, 2.57, 16.26], [-1.74, 7.72, 16.32], [-7.44, 0.0, 17.06], [-7.44, 5.15, 17.06], [-1.74, 2.57, 17.8], [-6.04, 7.72, 17.86], [-3.31, 7.72, 19.08], [-4.78, 0.63, 19.36], [-4.78, 4.52, 19.36], [-3.44, 2.57, 19.44], [-7.16, 7.72, 19.96], [-1.06, 9.67, 20.04], [-1.06, 5.77, 20.04], [-7.03, 2.57, 20.32], [-2.32, 2.57, 21.54], [-5.46, 7.72, 21.6], [-3.57, 10.24, 22.32], [-3.79, 5.1, 22.36], [-5.48, 2.5, 23.13], [-2.24, 7.58, 23.07], [-6.97, 7.99, 24.31], [-1.17, 0.55, 24.6], [-1.17, 4.33, 24.84], [-7.27, 2.42, 24.71], [-3.24, 7.61, 25.22], [-4.56, 9.59, 25.39], [-4.82, 5.83, 25.34], [-3.48, 2.4, 25.59], [-6.24, 2.3, 26.87], [-1.43, 7.56, 26.7], [-7.31, 5.22, 27.46], [-14.59, 0.1, 7.13], [-8.9, 2.56, 7.25], [-13.69, 7.54, 7.21], [-10.97, 7.48, 8.65], [-12.17, 0.74, 8.79], [-11.95, 4.49, 8.75], [-10.61, 2.56, 8.84], [-14.69, 7.57, 9.36], [-8.68, 9.45, 9.47], [-8.61, 5.71, 9.62], [-14.42, 3.07, 9.78], [-9.64, 2.41, 11.01], [-12.96, 7.65, 11.01], [-11.23, 10.26, 11.78], [-10.99, 5.06, 11.82], [-12.9, 2.57, 12.52], [-9.76, 7.72, 12.58], [-14.47, 7.72, 13.8], [-8.5, 0.63, 14.08], [-8.5, 4.52, 14.08], [-14.6, 2.57, 14.16], [-10.88, 7.72, 14.68], [-12.22, 9.67, 14.76], [-12.22, 5.77, 14.76], [-10.75, 2.57, 15.04], [-13.48, 2.57, 16.26], [-9.18, 7.72, 16.32], [-14.88, 0.0, 17.06], [-14.88, 5.15, 17.06], [-9.18, 2.57, 17.8], [-13.48, 7.72, 17.86], [-10.75, 7.72, 19.08], [-12.22, 0.63, 19.36], [-12.22, 4.52, 19.36], [-10.88, 2.57, 19.44], [-14.6, 7.72, 19.96], [-8.5, 9.67, 20.04], [-8.5, 5.77, 20.04], [-14.47, 2.57, 20.32], [-9.76, 2.57, 21.54], [-12.9, 7.72, 21.6], [-11.03, 10.23, 22.28], [-11.22, 5.11, 22.33], [-12.99, 2.5, 23.09], [-9.64, 7.6, 23.03], [-14.41, 8.15, 24.35], [-8.56, 0.51, 24.45], [-8.63, 4.33, 24.76], [-14.67, 2.43, 24.82], [-10.58, 7.74, 25.19], [-11.95, 9.63, 25.45], [-12.09, 5.88, 25.3], [-10.93, 2.34, 25.36], [-13.58, 2.29, 26.96], [-8.87, 7.77, 26.85], [-14.32, 5.24, 27.31], [-1.06, 2.82, 53.35], [-13.46, 5.39, 52.6], [-1.06, 5.39, 50.37], [-13.46, 2.82, 50.27], [-1.06, 2.82, 50.78], [-13.45, 5.39, 47.79], [-1.06, 2.81, 47.11], [-13.45, 5.39, 44.51], [-1.06, 2.81, 43.83], [-13.45, 2.81, 41.45], [-1.06, 5.39, 41.45], [-13.45, 5.39, 41.45], [-1.06, 2.81, 39.07], [-13.45, 5.39, 38.39], [-1.06, 2.81, 35.79], [-13.45, 5.39, 35.11], [-1.06, 5.41, 32.44], [-13.44, 2.79, 32.74], [-1.02, 2.77, 32.26], [-13.44, 5.48, 30.2], [-1.07, 2.53, 29.72], [-10.98, 2.82, 53.35], [-8.5, 5.39, 52.6], [-10.98, 5.39, 50.37], [-8.5, 2.82, 50.27], [-10.98, 2.82, 50.78], [-8.49, 5.39, 47.79], [-10.97, 2.81, 47.11], [-8.49, 5.39, 44.51], [-10.97, 2.81, 43.83], [-8.49, 2.81, 41.45], [-10.97, 5.39, 41.45], [-8.49, 5.39, 41.45], [-10.97, 2.81, 39.07], [-8.49, 5.39, 38.39], [-10.97, 2.81, 35.79], [-8.49, 5.39, 35.11], [-10.93, 5.43, 32.52], [-8.51, 2.78, 32.79], [-10.99, 2.82, 32.2], [-8.49, 5.18, 30.25], [-10.98, 2.73, 29.69], [-6.02, 2.82, 53.35], [-3.55, 5.39, 52.6], [-6.02, 5.39, 50.37], [-3.54, 2.82, 50.27], [-6.02, 2.82, 50.78], [-3.54, 5.39, 47.79], [-6.01, 2.81, 47.11], [-3.53, 5.39, 44.51], [-6.02, 2.81, 43.83], [-3.54, 2.81, 41.45], [-6.01, 5.39, 41.45], [-3.53, 5.39, 41.45], [-6.02, 2.81, 39.07], [-3.53, 5.39, 38.39], [-6.01, 2.81, 35.79], [-3.54, 5.39, 35.11], [-6.04, 5.44, 32.73], [-3.47, 2.88, 32.89], [-5.99, 2.83, 32.69], [-3.53, 5.22, 30.32], [-5.84, 2.86, 30.03], [-1.06, 7.97, 53.35], [-13.46, 0.24, 52.6], [-1.06, 0.25, 50.37], [-13.46, 7.96, 50.27], [-1.06, 7.97, 50.78], [-13.45, 0.24, 47.79], [-1.06, 7.96, 47.11], [-13.45, 0.24, 44.51], [-1.06, 7.96, 43.83], [-13.45, 7.96, 41.45], [-1.06, 0.24, 41.45], [-13.45, 0.24, 41.45], [-1.06, 7.96, 39.07], [-13.45, 0.24, 38.39], [-1.06, 7.96, 35.79], [-13.45, 0.24, 35.11], [-1.1, 0.22, 32.83], [-13.43, 7.96, 32.66], [-1.09, 8.01, 32.36], [-13.47, 0.23, 30.47], [-1.08, 8.34, 29.71], [-10.98, 7.97, 53.35], [-8.5, 0.24, 52.6], [-10.98, 0.25, 50.37], [-8.5, 7.96, 50.27], [-10.98, 7.97, 50.78], [-8.49, 0.24, 47.79], [-10.97, 7.96, 47.11], [-8.49, 0.24, 44.51], [-10.97, 7.96, 43.83], [-8.49, 7.96, 41.45], [-10.97, 0.24, 41.45], [-8.49, 0.24, 41.45], [-10.97, 7.96, 39.07], [-8.49, 0.24, 38.39], [-10.97, 7.96, 35.79], [-8.49, 0.24, 35.11], [-10.92, 0.19, 32.64], [-8.36, 7.93, 32.2], [-10.92, 7.97, 32.1], [-8.44, 0.35, 30.35], [-11.08, 8.11, 29.45], [-6.02, 7.97, 53.35], [-3.55, 0.24, 52.6], [-6.02, 0.25, 50.37], [-3.54, 7.96, 50.27], [-6.02, 7.97, 50.78], [-3.54, 0.24, 47.79], [-6.01, 7.96, 47.11], [-3.53, 0.24, 44.51], [-6.02, 7.96, 43.83], [-3.54, 7.96, 41.45], [-6.01, 0.24, 41.45], [-3.53, 0.24, 41.45], [-6.02, 7.96, 39.07], [-3.53, 0.24, 38.39], [-6.01, 7.96, 35.79], [-3.54, 0.24, 35.11], [-6.0, 0.2, 32.85], [-3.66, 7.88, 32.33], [-6.02, 7.97, 33.19], [-3.6, 0.32, 30.3], [-6.1, 9.49, 28.45]], "largest_force_eV_per_A": 0.054}, "notes_on_the_results": {"warnings": ["Sr₂GeSe₄'s bare levels, and so the dipole, are those of its partly filled plane, and may be far from a real surface's. So may the line-up, where the crystals hardly bond.", "The joined cell has rearranged, moving an atom of Ba in Ba₄As₂O by 2.0 Å, and another search could end elsewhere.", "The crystals have begun to react or mix, and the values include that. These atoms have lost at least half of their shortest bonds to their own crystal, and are bonded to the other: 1 Ba of Ba₄As₂O (from O to Se)."]}, "run_times": ["structure search with the learned potential PET-MAD and D3 (238 atoms): 305 s on 16 vCPUs (Intel Xeon).", "r²SCAN+rVV10 potentials and edges of a bulk crystal in our DFT code, 2 runs (7 to 14 atoms): 6 to 10 s each on 16 vCPUs (AMD EPYC).", "HSE06 band edges of a bulk crystal in our DFT code, 2 runs (7 to 14 atoms): 10 to 34 s each on 16 vCPUs (AMD EPYC).", "r²SCAN+rVV10 relaxation of a slab in our DFT code, 3 runs (112 to 238 atoms): 391 to 2,913 s each on 16 vCPUs (Intel Xeon).", "r²SCAN+rVV10 single point of a slab in our DFT code, 3 runs (112 to 238 atoms): 197 to 1,108 s each on 16 vCPUs (Intel Xeon)."]}